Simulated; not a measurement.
{"series": "Thermal ALD on tetragonal MoSi₂(110) from MoF5", "what_changes": "the co-reactant", "about": "These values are gathered from the members' own records, and the series may have further members that aren't given here. A pair of members is compared in the methods that have both. The methods disagree on it if two put it in opposite orders, each by more than any stated margin, and it's otherwise too close to tell if one is within that margin. Signs are counted likewise. A percentage is null where the mean size is within the margin. Agreement between methods doesn't show that they're right.", "quantities": [{"quantity": "the lowest temperature at which the film grows, limited or not, in K", "methods_and_checks": ["Our own mean-field simulations of thermal ALD on one face of the film, every 25 °C from 50 to 650 °C, with rate constants from plane-wave DFT: rev-vdW-DF2's structures and vibrations, and each functional's single points. Doses are 10 Pa of the precursor for 2 s and 100 Pa of each co-reactant for 10 s. optB88-vdW is close kin to rev-vdW-DF2, and RPBE has no dispersion, which can give a molecule a false barrier to landing. The model has only the film's own surface and buries free carbon only where a quantity says so, so it can miss the decomposition that ends a real window. It assumes that by-products never return, so that an uphill cycle can run, that a dose of Si or B limits itself, and that just one layer of a compound film can react in a cycle, and mixes freely. It also assumes that H and a co-reactant's own species don't crowd the precursor's, though in DFT's layers they do. Many windows rest on that, so a note gives rev-vdW-DF2's value with shared crowding where it differs. Each cycle has its own list of steps, whose choice can change a carbon-bearing precursor's growth hundreds of times, and decide whether there is any. A full layer can jam, since a step's products need their whole size in it, which can give a false lack of growth. Growth can be very sensitive to those sizes: making one residue 7% smaller cut one cycle's a hundredfold, and giving fragments that differ only in H their own sizes, in place of one, moved some onsets by over 200 K, in several functionals alike. Growth counts as the film's where it's near its composition, the precursor doesn't go on depositing with its residues, and no one foreign solid stays favoured, with over one atom a nm² of its foreign elements on the face, through all the doses (in unlimited growth, the precursor's) of the last cycle, or of most of the last ones where they swing. One usually is after some dose, so a real film may be impure. Growth doesn't count as self-limited where a longer dose of the precursor, or of a co-reactant with Al or Zn, was found to raise the deposit steeply, to several layers. All four functionals put every checked deposition from a halide, a carbonyl or RuO4 too far uphill, by about half of its enthalpy's mean size, so a lack of growth, or etching, may be false even where they agree. This model missed our pass mark against published processes (70% of each outcome right, and temperatures within 50 K, better than guessing their median and 75% in order). So did an earlier version, whose cases guided its changes. It ran at its own doses, on flat faces, and is fitted to no case, but wasn't built blind to any. Growth counted, self-limited or not, at any temperature that the paper tried, unless one foreign solid stayed favoured. The figures are rev-vdW-DF2's. Its new cases are too few for a pass. Of 6 processes that grew the metal, it grew it in 3, but all of those are just old cases with one more dose. In 6 that grew an oxide or a nitride, it grew no metal, but nothing else either. For 7 precursors, its temperatures of decomposition were a mean 219 K from the published ones (42% of the absolute temperature; +162 K with its sign), or 120 K (23%; +40 K) if their carbon can become graphite, against 85 K for guessing their median. Many of the published ones are only upper bounds, and one is disputed. On the old cases, which are no test of the changes, it grew the metal in 19 of the 24 that did (RPBE in 4, and rev-vdW-DF2 in 2 if every adsorbate crowds every other), and wrongly in 3 of the 11 that didn't. It was off by 78 K (16%; +58 K) in 18 lowest reported temperatures of growth, against 47 K for guessing, and by 267 K (50%; +255 K) in 8 of decomposition, or 126 K (24%; +37 K) with graphite, against 86 K. Temperatures outside 50 to 650 °C count as those ends, and without graphite 9 of the 15 precursors didn't decompose below 650 °C. Most of the processes that grew the metal burn the ligands of Ru, Rh or Ir, and none confirms the model's growth from a chloride, or of a silicide or an aluminide. The model also missed our pass mark on published processes for Co, Cu, Ni, Pt, W and four nitrides, with no silicide or aluminide among them. They were listed beforehand, but the model was then changed after runs on closely related cycles, and a few weren't calculated. In rev-vdW-DF2 it grew the metal in 13 of 15 that did (7 if every adsorbate crowds every other, and 4 in RPBE), though two of those were only a Cu precursor's own decomposition. The count stayed at 13 until more of nitrogen's steps were added, which made it 14, but that came after these results had been seen, so the gain is no test. It grew the metal in just 2 of 12 more that had been set aside as poorer tests. It grew a conducting nitride in 2 of 10 that did, and only from 450 °C. Of 28 that gave an oxide, another nitride or nothing, it wrongly grew the conductor in 11 (4 with that crowding), and nothing in 14. With O₂ or O₃ as the only co-reactant, all 12 processes of Co, Cu, Ni and W really gave oxides, but it gave the metal in 7. It was off by a mean 122 K (23% of the absolute temperature; +89 K with its sign) in 11 lowest reported temperatures of growth, most of all on the nitrides, against 79 K for guessing their median. In 11 temperatures of decomposition, many only bounds and none on Cu or Ni, it was off by 264 K (51%; +264 K), or 135 K (26%; +84 K) with graphite, against 66 K. Those figures count as 650 °C the 2 that didn't grow below that, and the 7 that didn't decompose (1 with graphite)."], "members": [{"member": "Si2Cl6 and then H2", "note": "None up to 923 K in RPBE. Perhaps lower in rev-vdW-DF2 and optB88-vdW. With shared crowding, 498 K. Any metal from the precursor by itself grows at this compound face's rates, though it would soon cover the face, so such growth may be false. That rate is an upper bound, and the pressure can be several powers of ten off, so any etching, onset or end of growth there is unsure. In rev-vdW-DF2 at 175 to 400 °C a dose converts or removes nearly all of the main solid in the one layer within reach, so with a deeper reach it might go on.", "rev-vdW-DF2": 323.0, "r²SCAN+rVV10": 373.0, "optB88-vdW": 323.0}, {"member": "Si2H6", "note": "Any metal from the precursor by itself grows at this compound face's rates, though it would soon cover the face, so such growth may be false. That rate is an upper bound, and the pressure can be several powers of ten off, so any etching, onset or end of growth there is unsure. In rev-vdW-DF2 at 175 to 400 °C a dose converts or removes nearly all of the main solid in the one layer within reach, so with a deeper reach it might go on.", "rev-vdW-DF2": 373.0, "r²SCAN+rVV10": 423.0, "optB88-vdW": 348.0, "RPBE": 398.0}, {"member": "Si3H8", "note": "Any metal from the precursor by itself grows at this compound face's rates, though it would soon cover the face, so such growth may be false. That rate is an upper bound, and the pressure can be several powers of ten off, so any etching, onset or end of growth there is unsure. In rev-vdW-DF2 at 175 to 400 °C a dose converts or removes nearly all of the main solid in the one layer within reach, so with a deeper reach it might go on.", "rev-vdW-DF2": 373.0, "r²SCAN+rVV10": 423.0, "optB88-vdW": 348.0, "RPBE": 398.0}, {"member": "SiCl4 and then H2", "note": "None up to 923 K in rev-vdW-DF2, r²SCAN+rVV10, optB88-vdW and RPBE. Any metal from the precursor by itself grows at this compound face's rates, though it would soon cover the face, so such growth may be false. That rate is an upper bound, and the pressure can be several powers of ten off, so any etching, onset or end of growth there is unsure. At 175 to 200 °C in rev-vdW-DF2 the cycles don't settle, but swing, and their mean is given. Such swings need the model's uniform layer, and may not be real."}, {"member": "SiH2I2", "note": "With shared crowding, 423 K. Any metal from the precursor by itself grows at this compound face's rates, though it would soon cover the face, so such growth may be false. That rate is an upper bound, and the pressure can be several powers of ten off, so any etching, onset or end of growth there is unsure. In rev-vdW-DF2 at 175 to 400 °C a dose converts or removes nearly all of the main solid in the one layer within reach, so with a deeper reach it might go on.", "rev-vdW-DF2": 348.0, "r²SCAN+rVV10": 423.0, "optB88-vdW": 373.0, "RPBE": 423.0}, {"member": "SiH3CH3", "note": "None up to 923 K in rev-vdW-DF2, r²SCAN+rVV10, optB88-vdW and RPBE. With shared crowding, 473 K. The cycles already deposit from 698 K in r²SCAN+rVV10 (solid C), and only the favouring of that solid keeps this from counting. How much of it would form wasn't calculated. Any metal from the precursor by itself grows at this compound face's rates, though it would soon cover the face, so such growth may be false. That rate is an upper bound, and the pressure can be several powers of ten off, so any etching, onset or end of growth there is unsure. At 75 °C in optB88-vdW the cycles don't settle, but swing, and their mean is given. Such swings need the model's uniform layer, and may not be real."}, {"member": "SiH3Cl", "note": "Perhaps lower in optB88-vdW. With shared crowding, 373 K. Any metal from the precursor by itself grows at this compound face's rates, though it would soon cover the face, so such growth may be false. That rate is an upper bound, and the pressure can be several powers of ten off, so any etching, onset or end of growth there is unsure. In rev-vdW-DF2 at 175 to 400 °C a dose converts or removes nearly all of the main solid in the one layer within reach, so with a deeper reach it might go on.", "rev-vdW-DF2": 398.0, "r²SCAN+rVV10": 448.0, "optB88-vdW": 323.0, "RPBE": 398.0}, {"member": "SiH3N(CH3)2", "note": "None up to 923 K in rev-vdW-DF2, r²SCAN+rVV10, optB88-vdW and RPBE. The cycles already deposit from 548 K in rev-vdW-DF2 (solid C), 548 K in r²SCAN+rVV10 (solid C), 498 K in optB88-vdW (solid C) and 573 K in RPBE (solid C), and only the favouring of that solid keeps this from counting. How much of it would form wasn't calculated. Any metal from the precursor by itself grows at this compound face's rates, though it would soon cover the face, so such growth may be false. That rate is an upper bound, and the pressure can be several powers of ten off, so any etching, onset or end of growth there is unsure. In rev-vdW-DF2 at 175 to 400 °C a dose converts or removes nearly all of the main solid in the one layer within reach, so with a deeper reach it might go on."}, {"member": "SiH4", "note": "With shared crowding, 398 K. Any metal from the precursor by itself grows at this compound face's rates, though it would soon cover the face, so such growth may be false. That rate is an upper bound, and the pressure can be several powers of ten off, so any etching, onset or end of growth there is unsure. At 100 °C in rev-vdW-DF2 the cycles don't settle, but swing, and their mean is given. Such swings need the model's uniform layer, and may not be real. In rev-vdW-DF2 at 175 to 400 °C a dose converts or removes nearly all of the main solid in the one layer within reach, so with a deeper reach it might go on.", "rev-vdW-DF2": 373.0, "r²SCAN+rVV10": 423.0, "optB88-vdW": 348.0, "RPBE": 398.0}, {"member": "SiH4 and then H2", "note": "Perhaps lower in optB88-vdW. With shared crowding, 398 K. Any metal from the precursor by itself grows at this compound face's rates, though it would soon cover the face, so such growth may be false. That rate is an upper bound, and the pressure can be several powers of ten off, so any etching, onset or end of growth there is unsure. At 75 °C in rev-vdW-DF2 the cycles don't settle, but swing, and their mean is given. Such swings need the model's uniform layer, and may not be real. In rev-vdW-DF2 at 175 to 400 °C a dose converts or removes nearly all of the main solid in the one layer within reach, so with a deeper reach it might go on.", "rev-vdW-DF2": 348.0, "r²SCAN+rVV10": 398.0, "optB88-vdW": 323.0, "RPBE": 398.0}, {"member": "SiHCl3 and then H2", "note": "Perhaps lower in rev-vdW-DF2 and optB88-vdW. With shared crowding, 473 K. Any metal from the precursor by itself grows at this compound face's rates, though it would soon cover the face, so such growth may be false. That rate is an upper bound, and the pressure can be several powers of ten off, so any etching, onset or end of growth there is unsure. In rev-vdW-DF2 at 175 to 400 °C a dose converts or removes nearly all of the main solid in the one layer within reach, so with a deeper reach it might go on.", "rev-vdW-DF2": 323.0, "r²SCAN+rVV10": 373.0, "optB88-vdW": 323.0, "RPBE": 398.0}], "agreement": {"margin": 25.0, "all methods but RPBE": {"on_each_member's_sign": {"agree": 8, "disagree": 0}, "on_each_pair's_order": {"agree": 0, "disagree": 1, "too_close_to_tell": 27}}, "all methods": {"on_each_member's_sign": {"agree": 8, "disagree": 0}, "on_each_pair's_order": {"agree": 0, "disagree": 1, "too_close_to_tell": 27}}, "r²SCAN+rVV10 against rev-vdW-DF2": {"on_each_member's_sign": {"agree": 8, "disagree": 0}, "on_each_pair's_order": {"agree": 9, "disagree": 0, "too_close_to_tell": 19}, "mean_difference": 53.1, "mean_absolute_difference_as_percent_of_the_mean_size": 14.9, "mean_absolute_difference_in_changes_between_members_as_percent_of_their_mean_size": 20.0}, "optB88-vdW against rev-vdW-DF2": {"on_each_member's_sign": {"agree": 8, "disagree": 0}, "on_each_pair's_order": {"agree": 0, "disagree": 1, "too_close_to_tell": 27}, "mean_difference": -18.8, "mean_absolute_difference_as_percent_of_the_mean_size": 7.0, "mean_absolute_difference_in_changes_between_members_as_percent_of_their_mean_size": 102.9}, "RPBE against rev-vdW-DF2": {"on_each_member's_sign": {"agree": 7, "disagree": 0}, "on_each_pair's_order": {"agree": 0, "disagree": 0, "too_close_to_tell": 21}, "mean_difference": 39.3, "mean_absolute_difference_as_percent_of_the_mean_size": 10.8, "mean_absolute_difference_in_changes_between_members_as_percent_of_their_mean_size": 116.7}}}, {"quantity": "the width of the film's window of self-limited growth up to 400 °C, in K (25 for each temperature in it)", "methods_and_checks": ["Our own mean-field simulations of thermal ALD on one face of the film, every 25 °C from 50 to 650 °C, with rate constants from plane-wave DFT: rev-vdW-DF2's structures and vibrations, and each functional's single points. Doses are 10 Pa of the precursor for 2 s and 100 Pa of each co-reactant for 10 s. optB88-vdW is close kin to rev-vdW-DF2, and RPBE has no dispersion, which can give a molecule a false barrier to landing. The model has only the film's own surface and buries free carbon only where a quantity says so, so it can miss the decomposition that ends a real window. It assumes that by-products never return, so that an uphill cycle can run, that a dose of Si or B limits itself, and that just one layer of a compound film can react in a cycle, and mixes freely. It also assumes that H and a co-reactant's own species don't crowd the precursor's, though in DFT's layers they do. Many windows rest on that, so a note gives rev-vdW-DF2's value with shared crowding where it differs. Each cycle has its own list of steps, whose choice can change a carbon-bearing precursor's growth hundreds of times, and decide whether there is any. A full layer can jam, since a step's products need their whole size in it, which can give a false lack of growth. Growth can be very sensitive to those sizes: making one residue 7% smaller cut one cycle's a hundredfold, and giving fragments that differ only in H their own sizes, in place of one, moved some onsets by over 200 K, in several functionals alike. Growth counts as the film's where it's near its composition, the precursor doesn't go on depositing with its residues, and no one foreign solid stays favoured, with over one atom a nm² of its foreign elements on the face, through all the doses (in unlimited growth, the precursor's) of the last cycle, or of most of the last ones where they swing. One usually is after some dose, so a real film may be impure. Growth doesn't count as self-limited where a longer dose of the precursor, or of a co-reactant with Al or Zn, was found to raise the deposit steeply, to several layers. All four functionals put every checked deposition from a halide, a carbonyl or RuO4 too far uphill, by about half of its enthalpy's mean size, so a lack of growth, or etching, may be false even where they agree. This model missed our pass mark against published processes (70% of each outcome right, and temperatures within 50 K, better than guessing their median and 75% in order). So did an earlier version, whose cases guided its changes. It ran at its own doses, on flat faces, and is fitted to no case, but wasn't built blind to any. Growth counted, self-limited or not, at any temperature that the paper tried, unless one foreign solid stayed favoured. The figures are rev-vdW-DF2's. Its new cases are too few for a pass. Of 6 processes that grew the metal, it grew it in 3, but all of those are just old cases with one more dose. In 6 that grew an oxide or a nitride, it grew no metal, but nothing else either. For 7 precursors, its temperatures of decomposition were a mean 219 K from the published ones (42% of the absolute temperature; +162 K with its sign), or 120 K (23%; +40 K) if their carbon can become graphite, against 85 K for guessing their median. Many of the published ones are only upper bounds, and one is disputed. On the old cases, which are no test of the changes, it grew the metal in 19 of the 24 that did (RPBE in 4, and rev-vdW-DF2 in 2 if every adsorbate crowds every other), and wrongly in 3 of the 11 that didn't. It was off by 78 K (16%; +58 K) in 18 lowest reported temperatures of growth, against 47 K for guessing, and by 267 K (50%; +255 K) in 8 of decomposition, or 126 K (24%; +37 K) with graphite, against 86 K. Temperatures outside 50 to 650 °C count as those ends, and without graphite 9 of the 15 precursors didn't decompose below 650 °C. Most of the processes that grew the metal burn the ligands of Ru, Rh or Ir, and none confirms the model's growth from a chloride, or of a silicide or an aluminide. The model also missed our pass mark on published processes for Co, Cu, Ni, Pt, W and four nitrides, with no silicide or aluminide among them. They were listed beforehand, but the model was then changed after runs on closely related cycles, and a few weren't calculated. In rev-vdW-DF2 it grew the metal in 13 of 15 that did (7 if every adsorbate crowds every other, and 4 in RPBE), though two of those were only a Cu precursor's own decomposition. The count stayed at 13 until more of nitrogen's steps were added, which made it 14, but that came after these results had been seen, so the gain is no test. It grew the metal in just 2 of 12 more that had been set aside as poorer tests. It grew a conducting nitride in 2 of 10 that did, and only from 450 °C. Of 28 that gave an oxide, another nitride or nothing, it wrongly grew the conductor in 11 (4 with that crowding), and nothing in 14. With O₂ or O₃ as the only co-reactant, all 12 processes of Co, Cu, Ni and W really gave oxides, but it gave the metal in 7. It was off by a mean 122 K (23% of the absolute temperature; +89 K with its sign) in 11 lowest reported temperatures of growth, most of all on the nitrides, against 79 K for guessing their median. In 11 temperatures of decomposition, many only bounds and none on Cu or Ni, it was off by 264 K (51%; +264 K), or 135 K (26%; +84 K) with graphite, against 66 K. Those figures count as 650 °C the 2 that didn't grow below that, and the 7 that didn't decompose (1 with graphite)."], "members": [{"member": "Si2Cl6 and then H2", "note": "With shared crowding, 200 K. Any metal from the precursor by itself grows at this compound face's rates, though it would soon cover the face, so such growth may be false. That rate is an upper bound, and the pressure can be several powers of ten off, so any etching, onset or end of growth there is unsure. In rev-vdW-DF2 at 175 to 400 °C a dose converts or removes nearly all of the main solid in the one layer within reach, so with a deeper reach it might go on.", "RPBE": 0.0}, {"member": "Si2H6", "note": "Any metal from the precursor by itself grows at this compound face's rates, though it would soon cover the face, so such growth may be false. That rate is an upper bound, and the pressure can be several powers of ten off, so any etching, onset or end of growth there is unsure. In rev-vdW-DF2 at 175 to 400 °C a dose converts or removes nearly all of the main solid in the one layer within reach, so with a deeper reach it might go on.", "RPBE": 175.0}, {"member": "Si3H8", "note": "Any metal from the precursor by itself grows at this compound face's rates, though it would soon cover the face, so such growth may be false. That rate is an upper bound, and the pressure can be several powers of ten off, so any etching, onset or end of growth there is unsure. In rev-vdW-DF2 at 175 to 400 °C a dose converts or removes nearly all of the main solid in the one layer within reach, so with a deeper reach it might go on.", "RPBE": 175.0}, {"member": "SiCl4 and then H2", "note": "Any metal from the precursor by itself grows at this compound face's rates, though it would soon cover the face, so such growth may be false. That rate is an upper bound, and the pressure can be several powers of ten off, so any etching, onset or end of growth there is unsure. At 175 to 200 °C in rev-vdW-DF2 the cycles don't settle, but swing, and their mean is given. Such swings need the model's uniform layer, and may not be real.", "rev-vdW-DF2": 0.0, "r²SCAN+rVV10": 0.0, "optB88-vdW": 0.0, "RPBE": 0.0}, {"member": "SiH2I2", "note": "Any metal from the precursor by itself grows at this compound face's rates, though it would soon cover the face, so such growth may be false. That rate is an upper bound, and the pressure can be several powers of ten off, so any etching, onset or end of growth there is unsure. In rev-vdW-DF2 at 175 to 400 °C a dose converts or removes nearly all of the main solid in the one layer within reach, so with a deeper reach it might go on.", "RPBE": 150.0}, {"member": "SiH3CH3", "note": "With shared crowding, 175 K. Any metal from the precursor by itself grows at this compound face's rates, though it would soon cover the face, so such growth may be false. That rate is an upper bound, and the pressure can be several powers of ten off, so any etching, onset or end of growth there is unsure. At 75 °C in optB88-vdW the cycles don't settle, but swing, and their mean is given. Such swings need the model's uniform layer, and may not be real.", "rev-vdW-DF2": 0.0, "r²SCAN+rVV10": 0.0, "optB88-vdW": 0.0, "RPBE": 0.0}, {"member": "SiH3Cl", "note": "Any metal from the precursor by itself grows at this compound face's rates, though it would soon cover the face, so such growth may be false. That rate is an upper bound, and the pressure can be several powers of ten off, so any etching, onset or end of growth there is unsure. In rev-vdW-DF2 at 175 to 400 °C a dose converts or removes nearly all of the main solid in the one layer within reach, so with a deeper reach it might go on.", "RPBE": 175.0}, {"member": "SiH3N(CH3)2", "note": "Any metal from the precursor by itself grows at this compound face's rates, though it would soon cover the face, so such growth may be false. That rate is an upper bound, and the pressure can be several powers of ten off, so any etching, onset or end of growth there is unsure. In rev-vdW-DF2 at 175 to 400 °C a dose converts or removes nearly all of the main solid in the one layer within reach, so with a deeper reach it might go on.", "rev-vdW-DF2": 0.0, "r²SCAN+rVV10": 0.0, "optB88-vdW": 0.0, "RPBE": 0.0}, {"member": "SiH4", "note": "Any metal from the precursor by itself grows at this compound face's rates, though it would soon cover the face, so such growth may be false. That rate is an upper bound, and the pressure can be several powers of ten off, so any etching, onset or end of growth there is unsure. At 100 °C in rev-vdW-DF2 the cycles don't settle, but swing, and their mean is given. Such swings need the model's uniform layer, and may not be real. In rev-vdW-DF2 at 175 to 400 °C a dose converts or removes nearly all of the main solid in the one layer within reach, so with a deeper reach it might go on.", "RPBE": 175.0}, {"member": "SiH4 and then H2", "note": "Any metal from the precursor by itself grows at this compound face's rates, though it would soon cover the face, so such growth may be false. That rate is an upper bound, and the pressure can be several powers of ten off, so any etching, onset or end of growth there is unsure. At 75 °C in rev-vdW-DF2 the cycles don't settle, but swing, and their mean is given. Such swings need the model's uniform layer, and may not be real. In rev-vdW-DF2 at 175 to 400 °C a dose converts or removes nearly all of the main solid in the one layer within reach, so with a deeper reach it might go on.", "RPBE": 175.0}, {"member": "SiHCl3 and then H2", "note": "With shared crowding, 225 K. Any metal from the precursor by itself grows at this compound face's rates, though it would soon cover the face, so such growth may be false. That rate is an upper bound, and the pressure can be several powers of ten off, so any etching, onset or end of growth there is unsure. In rev-vdW-DF2 at 175 to 400 °C a dose converts or removes nearly all of the main solid in the one layer within reach, so with a deeper reach it might go on.", "RPBE": 50.0}]}]}